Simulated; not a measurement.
{"film": "amorphous In–Hf–Zn oxide (In:Hf:Zn = 3:1:2)", "defect": "one H in an oxygen vacancy", "series": "Single H atoms in oxygen vacancies in amorphous In–Hf–Zn oxide (In:Hf:Zn = 3:1:2), from site to site", "method": "Plane-wave PAW DFT in our DFT code, at the one k-point (¼, ¼, ¼) and at the film's own fixed lattice. r²SCAN found the structures, with the middle of a smooth cutoff at 330 eV in the searches and then at 540 eV. HSE06, DD-PBE0 and HISS are single points at those structures, at 510 eV. DD-PBE0 has 1/ε∞ = 0.251 of exact exchange, by the film's calculated ε∞, and HISS is a double range-separated hybrid. An even number of electrons was relaxed without spin, and then tested for a lower magnetic state in r²SCAN, but in the hybrids only at saddles with a narrow gap. \"HSE06, relaxed\" is no single point, but has each structure converged again in HSE06. At each charge DFT relaxed starting structures about the site, and for a full shell that stayed there a learned potential proposed more. The lowest form at the site was taken, which needn't be the lowest in the cell. Where hops were searched, it then settled, step by step, into any lower minimum that it reaches with its electrons kept, either over less than 0.2 eV or, if that minimum is no hop away, by a way no higher than its lowest hop. Values are for the settled form unless they say otherwise. Only forms with the H on metal were searched, and a hydroxyl beside trapped electrons may lie lower, as one did by 1.1 eV in r²SCAN in a cell of amorphous SnO₂. Further electrons count as the defect's if a metal within 4.2 Å of the H has a good share of them, so their trap may be a new bond beside it. Some starts at −1 moved metals, an O or the H by 1 to 3 Å to make room for one, and how fast such a form arises is unknown. The learned potential followed up only the first round of those starts, and only where that gave a new or lower form. A hop moves an O or H by over 1.5 Å to another site, or changes what an H is bonded to. It keeps any trapped electrons at every minimum and saddle on its way, and in r²SCAN has a barrier back of at least 0.15 eV. Its barrier is r²SCAN's highest saddle over the start, with no zero-point energy or correction for images. Where it has several, those within 0.1 eV of that one were tested too, and some lower ones, as where its prefactor is large. Its rate adds the waiting time over any of them that lengthens the wait by a quarter or more in some method. An untested one may still be the slowest. A rate is along that one way, and counts no time in any minimum but the start. A hop's end may fall further. A single hop may be undone, so these aren't the activation energies of diffusion. Climbing-image nudged elastic bands (NEBs) ran towards the likeliest neighbouring minima. A saddle was sought at each hump, and any that converged was relaxed down both sides, until saddles, or NEBs with no hump, joined the two ends, or a few rounds had run. The lowest hops found are given, with each sort of end in turn. Rates are from harmonic transition-state theory with quantum modes and no thermal expansion, times Skodje and Truhlar's tunnelling factor for a parabolic barrier. A prefactor is one saddle's rate divided by exp(−barrier/kT), so it includes the zero-point energy, which the barrier leaves out. Every method's rate has r²SCAN's prefactor, in which any other mode within 15 cm⁻¹ of zero counts as 15. The modes are the whole cell's, at the lower cutoff. Structures and charges are r²SCAN's. A metal counts as bonded to O and to H within 2.65 and 2.45 Å for In, 2.75 and 2.45 Å for Hf and 2.5 and 2.25 Å for Zn. A bond to O is broken or made if it passes that by 0.15 Å on both sides. Coordinates are in Å from the O, the vacant site, the H or the middle of two H.", "film's_making": "The film is modelled by 6 cubic and periodic cells of 145 atoms, with no surface and no hydrogen of their own. They're fully oxidised (In at +3, Hf at +4, Zn at +2), so no cation dopes them, and they have no carriers. A learned potential cooled each from a melt, at 30 K/ps from 1,900 to 700 K, at no pressure. Its cations began mixed at random, and cells so small can't show whether they would separate. 1 more of this film's cells was dropped for beginning to crystallise. r²SCAN relaxed the cells to zero pressure, though a cube keeps a shear stress, mostly of 1 to 2 GPa, and aged them: it put a vacancy (neutral, and +2) or a proton at each O, or a hydride beside each metal atom, relaxed, undid that and relaxed again, and kept forms that were over 0.04 eV lower with no O–O or metal–metal bond. A wider search can still find lower ones. A sputtered or ALD film isn't made so, and its structure may differ.", "known_errors": "A random sample of defects was repeated, across some tens of amorphous oxides of In or Sn with various other cations. At the same structures, 55 r²SCAN barriers differed in VASP by 0.04 eV (root mean square; 5% of their mean). Against the RPA at the same structures, 227 barriers differed by 14% of their mean in r²SCAN, 8% in HSE06, 7% in DD-PBE0 and 18% in HISS (root mean squares). On average r²SCAN's were 7% lower, and HISS's 7% higher. The following tests are of the same methods in amorphous In–Ga–Zn oxides, and not in this film. At 34 sites r²SCAN's search was repeated with twice the effort and another seed. Of their 50 lowest barriers, 37 stayed within 0.05 eV. The rest moved by a median of 24%, and three several-fold, mostly as the defect began in another form. At the full cutoff and with opposite finite differences, 12 hops' r²SCAN prefactors moved by 0.08 of a decade (root mean square; 20%), but the harmonic approximation itself wasn't tested. Converged again in cells eight times as large, in r²SCAN at the lower cutoff, 61 barriers moved by 0.10 eV (root mean square; 12% of their mean), and most where the defect rearranges the film widely. Nine more had saddles whose filled level lay over r²SCAN's conduction edge or within 0.3 eV of it, and at least four of those ionised. Even with their electrons kept at the defect, the nine fell by 25% on average (17% in HSE06 at those structures), and two by over 75%.", "lab_check": "Nothing that this method gives for defects in this film has been checked against measurements. Against six measured amorphous oxides with Sn or Mg, HSE06's gaps were on average 31% too narrow, and HISS's and DD-PBE0's 12 and 15% off (root mean squares). What follows is of the same method in oxides of In, Ga and Zn alone. We found no measured barrier or rate that is known to be this defect's, so these values are unchecked. Models of films' anneals and transistors' drift that were built on like calculations have missed their tests against measurements.", "cell": {"atoms": "In30 Hf10 Zn20 O85", "side_Å": 12.23, "film's_density_g/cm³": 7.16}, "site": "cell 6, site 91 (InHf2), an O that was chosen at random, apart from its cell's others", "charges": [{"charge": "+1", "start": {"vacant_O_site_in_the_perfect_film": {"its_metals_(and_how_many_O_each_has)": "Hf at 2.02 Å (6 O), Hf at 2.10 Å (6 O), In at 2.23 Å (5 O)", "Bader_charge_e": -1.33, "electron's_potential_energy_over_the_mean_at_O_eV": 0.05}, "hydrogen_is": "H on metal", "hydrogen": [{"nearest_O_Å": 2.517, "its_metals": "In at 1.92 Å (4 O), Hf at 2.16 Å (6 O)", "Bader_charge_e": -0.54}]}, "search": "36 relaxations at neighbouring places, 19 NEBs and 19 saddles", "ionising": "It can give electrons to the conduction band, as it becomes a hydroxyl. In r²SCAN the lowest such way found has its top 1.23 eV over the start. That is only an upper bound, and has no rate, since the band lies well over its true edge at this k-point.", "hops": [{"hop": "H moves among the metals", "saddles_on_the_way": 1, "H_moves_Å": [3.69], "film's_change": {"furthest_move": "O by 0.64 Å", "move_over_0.5_Å": "1 O and 1 In", "bonds_broken": "1 In–O and 2 Zn–O", "bonds_made": "2 In–O"}, "saddle": {"its_unstable_mode_moves_most": "H", "hydrogen": [{"nearest_O_Å": 2.285, "its_metals": "In at 1.79 Å (4 O), Hf at 2.43 Å (5 O)", "Bader_charge_e": -0.43}], "atoms_within_3.5_Å_of_the_moving_H_xyz": "H 0.00 0.00 0.00; In 1.15 -1.34 0.34; O -0.28 1.34 -1.83; Zn 0.93 2.12 -0.49; O -1.60 1.48 1.06; Hf -2.13 0.92 -0.73; O 0.45 -0.46 2.39; O 0.67 -1.80 -1.64; Zn 0.92 -0.21 -2.76; Zn 1.94 0.87 2.19; O 2.48 1.74 0.56; O -2.27 -0.75 -2.03; O 3.26 -0.93 -0.08; In -0.92 1.16 3.12", "imaginary_wavenumber_cm⁻¹": 304}, "end": {"hydrogen_is": "H on metal", "hydrogen": [{"nearest_O_Å": 2.395, "its_metals": "Zn at 1.69 Å (4 O), In at 1.85 Å (4 O)", "Bader_charge_e": -0.43}]}, "end_over_the_start_eV": {"r²SCAN": 0.61, "HSE06": 0.68, "DD-PBE0": 0.69, "HISS": 0.74, "HSE06, relaxed": 0.68}, "barrier_eV": {"r²SCAN": 0.91, "HSE06": 0.92, "DD-PBE0": 0.93, "HISS": 0.96, "HSE06, relaxed": 0.93}, "barrier's_range_across_methods": {"eV": 0.05, "percent_of_their_mean": 5}, "repeats": [{"method": "Exact exchange with RPA correlation in our DFT code, on r²SCAN's orbitals, with a screening cutoff of 200 eV and at the same k-point and structures. The program warns of so coarse a mesh, but in one InGaZnO₄ cell a 2×2×2 one moved a level and two barriers by under 0.01 eV (about 1% of a barrier).", "barrier_eV": 0.99}], "zero-point_change_eV": -0.01, "rates": {"100 °C": {"prefactor_THz": 5.3, "log10_of_the_rate_per_second": {"r²SCAN": 0.4, "HSE06": 0.2, "DD-PBE0": 0.2, "HISS": -0.2, "HSE06, relaxed": 0.1}, "range_in_decades": 0.7, "H's_rate_over_D's": 1.3}, "250 °C": {"prefactor_THz": 5.4, "log10_of_the_rate_per_second": {"r²SCAN": 4.0, "HSE06": 3.8, "DD-PBE0": 3.8, "HISS": 3.5, "HSE06, relaxed": 3.8}, "range_in_decades": 0.5, "H's_rate_over_D's": 1.3}, "400 °C": {"prefactor_THz": 5.6, "log10_of_the_rate_per_second": {"r²SCAN": 5.9, "HSE06": 5.8, "DD-PBE0": 5.8, "HISS": 5.6, "HSE06, relaxed": 5.8}, "range_in_decades": 0.4, "H's_rate_over_D's": 1.3}}}, {"hop": "H moves among the metals", "saddles_on_the_way": 1, "H_moves_Å": [3.61], "film's_change": {"furthest_move": "O by 0.74 Å", "move_over_0.5_Å": "2 O, 1 Zn and 1 In", "bonds_broken": "1 In–O and 2 Zn–O", "bonds_made": "2 In–O and 1 Zn–O"}, "saddle": {"its_unstable_mode_moves_most": "H", "hydrogen": [{"nearest_O_Å": 1.95, "its_metals": "In at 1.71 Å (4 O), In at 2.35 Å (5 O)", "Bader_charge_e": -0.27}], "atoms_within_3.5_Å_of_the_moving_H_xyz": "H 0.00 0.00 0.00; In -1.59 -0.62 0.06; O 1.87 0.48 0.29; In 1.70 -1.62 -0.04; O -1.78 1.64 -0.38; O -0.25 -2.54 0.03; Zn 1.93 1.98 -0.98; O 1.68 -1.43 -2.16; In -1.18 1.78 -2.33; Zn -0.11 -1.38 -2.96; O 1.11 1.41 -2.74; In 2.39 0.47 2.23; O -2.38 -1.55 1.83; O 0.16 -1.00 3.24; O 0.68 3.37 0.03", "imaginary_wavenumber_cm⁻¹": 334}, "end": {"hydrogen_is": "H on metal", "hydrogen": [{"nearest_O_Å": 2.508, "its_metals": "Zn at 1.68 Å (4 O), In at 1.87 Å (4 O), In at 2.34 Å (5 O)", "Bader_charge_e": -0.45}]}, "end_over_the_start_eV": {"r²SCAN": 0.15, "HSE06": 0.26, "DD-PBE0": 0.26, "HISS": 0.39, "HSE06, relaxed": 0.26}, "barrier_eV": {"r²SCAN": 0.99, "HSE06": 1.02, "DD-PBE0": 1.03, "HISS": 1.12, "HSE06, relaxed": 1.03}, "barrier's_range_across_methods": {"eV": 0.13, "percent_of_their_mean": 13}, "zero-point_change_eV": -0.03, "rates": {"100 °C": {"prefactor_THz": 15.0, "log10_of_the_rate_per_second": {"r²SCAN": -0.2, "HSE06": -0.7, "DD-PBE0": -0.7, "HISS": -2.0, "HSE06, relaxed": -0.8}, "range_in_decades": 1.8, "H's_rate_over_D's": 1.3}, "250 °C": {"prefactor_THz": 15.0, "log10_of_the_rate_per_second": {"r²SCAN": 3.6, "HSE06": 3.3, "DD-PBE0": 3.3, "HISS": 2.4, "HSE06, relaxed": 3.2}, "range_in_decades": 1.3, "H's_rate_over_D's": 1.3}, "400 °C": {"prefactor_THz": 15.0, "log10_of_the_rate_per_second": {"r²SCAN": 5.7, "HSE06": 5.5, "DD-PBE0": 5.5, "HISS": 4.8, "HSE06, relaxed": 5.4}, "range_in_decades": 1.0, "H's_rate_over_D's": 1.3}}}, {"hop": "from H on metal to a hydroxyl", "saddles_on_the_way": 1, "H_moves_Å": [2.35], "film's_change": {"furthest_move": "O by 0.79 Å", "move_over_0.5_Å": "1 O", "bonds_broken": "1 In–O and 1 Zn–O", "bonds_made": "1 In–O and 1 Zn–O"}, "saddle": {"its_unstable_mode_moves_most": "H", "hydrogen": [{"nearest_O_Å": 1.505, "its_metals": "In at 1.75 Å (3 O)", "Bader_charge_e": -0.05}], "atoms_within_3.5_Å_of_the_moving_H_xyz": "H 0.00 0.00 0.00; O -0.39 1.20 -0.82; In -0.28 -1.72 0.09; Hf 0.03 2.40 0.71; In 0.24 0.91 -2.68; O 2.89 -0.39 0.10; O -1.96 -1.97 -1.20; O -1.86 2.25 1.30; O 2.05 2.59 -0.19; Zn -2.75 0.67 1.80; Zn -3.18 -0.44 -1.11; O -1.17 -2.65 1.77; O 1.13 -3.22 -0.31", "imaginary_wavenumber_cm⁻¹": 801}, "end": {"hydrogen_is": "a hydroxyl", "hydrogen": [{"nearest_O_Å": 0.991, "next_O_Å": 2.84, "between_those_O_Å": 2.72, "nearest_O's_metals": "In at 2.05 Å (5 O), Hf at 2.10 Å (5 O)", "Bader_charge_e": 0.47}], "trapped_electrons": {"of_the_highest_filled_level": "In with 3 O has 27% (and gains 0.95 e)"}}, "end_over_the_start_eV": {"r²SCAN": 0.98, "HSE06": 0.9, "DD-PBE0": 0.92, "HISS": 1.07, "HSE06, relaxed": 0.91}, "barrier_eV": {"r²SCAN": 1.55, "HSE06": 1.5, "DD-PBE0": 1.52, "HISS": 1.58, "HSE06, relaxed": 1.51}, "barrier's_range_across_methods": {"eV": 0.08, "percent_of_their_mean": 5}, "zero-point_change_eV": -0.02, "rates": {"100 °C": {"prefactor_THz": 35.0, "log10_of_the_rate_per_second": {"r²SCAN": -7.4, "HSE06": -6.7, "DD-PBE0": -7.0, "HISS": -7.8, "HSE06, relaxed": -6.9}, "range_in_decades": 1.1, "H's_rate_over_D's": 2.0}, "250 °C": {"prefactor_THz": 27.0, "log10_of_the_rate_per_second": {"r²SCAN": -1.5, "HSE06": -1.0, "DD-PBE0": -1.2, "HISS": -1.8, "HSE06, relaxed": -1.1}, "range_in_decades": 0.8, "H's_rate_over_D's": 1.6}, "400 °C": {"prefactor_THz": 25.0, "log10_of_the_rate_per_second": {"r²SCAN": 1.8, "HSE06": 2.1, "DD-PBE0": 2.0, "HISS": 1.6, "HSE06, relaxed": 2.1}, "range_in_decades": 0.6, "H's_rate_over_D's": 1.5}}}]}], "note_on_the_runs": "A run of rough relaxations has up to four, with the time of all and the steps of the longest.", "run_times": ["rough r²SCAN relaxations of a search, in our DFT code, 9 runs (145 atoms): 558 to 1,947 s each on 4 vCPUs (AMD EPYC, Intel Xeon).", "rough r²SCAN bands, with their saddles and descents, in our DFT code, 19 runs (145 atoms): 91 to 6,174 s each on 4 vCPUs (AMD EPYC, Intel Xeon).", "r²SCAN saddle search and single point, in our DFT code, 4 runs (145 atoms): 548 to 665 s each on 8 vCPUs (Intel Xeon).", "single points in HSE06, DD-PBE0, HISS, with the search for lower states, in our DFT code, 6 runs (145 atoms): 44 to 61 s each on one H100.", "HSE06 saddle search and single point, in our DFT code, 3 runs (145 atoms): 29 to 33 s each on one H100.", "r²SCAN relaxation and single point, in our DFT code, 3 runs (145 atoms): 487 to 577 s each on 8 vCPUs (Intel Xeon).", "HSE06 relaxation and single point, in our DFT code, 3 runs (145 atoms): 29 to 33 s each on one H100.", "the whole cell's rough r²SCAN force constants, by finite differences, in our DFT code, 4 runs (145 atoms): 153 to 184 s each on one H100.", "single point with r²SCAN, then the RPA, in our DFT code, 2 runs (145 atoms): 72 to 75 s each on one H100."]}